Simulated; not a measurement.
{"reaction": "RhCl3 + SiH4 → RhH(SiH3)Cl3", "what": "Oxidative addition in the gas: the metal inserts into the Si–H bond of SiH4.", "about": "One reaction of two uncharged molecules in the gas. The first is a precursor for atomic layer or chemical vapour deposition, a fragment of one or the product of its earlier exchanges, and the other a co-reactant, etchant, by-product or radical that it may meet. Such reactions run where doses overlap, and are only analogues of those on a surface. The reaction was listed by rule, so the same pair may react faster in another way, and its molecules may never have been made. Each is taken as a monomer, though some, such as BH3 and many of Al's, dimerise. Formulas show which atoms are joined, and no multiple bonds.", "method": {"program": "PySCF 2.15.1, in Gaussian basis sets with density fitting. Elements beyond Kr have scalar-relativistic core potentials, and lighter ones no relativity.", "search": "The learned potential OrbMol-v2 searched each molecule's shapes, conformers and spins. It sought the path from random guesses with the bonds half made, and by drawing the free molecules together, and followed each saddle down on both sides. Isomers of one complex are taken to interconvert freely.", "structures": "The lowest few forms of each molecule and the lowest path's saddles were relaxed in ωB97X-D3(BJ), in def2-TZVP with def2-SVP on C and H. So were that path's intermediates, and the reactants' complex and the deepest one where the potential binds them by over 34 kJ/mol, in one whole spin. That functional also gave the harmonic vibrations (by finite differences), the dipoles, the Mayer bond orders and the Hirshfeld charges, whose free atoms are spherical, spin-restricted Hartree–Fock ones.", "energies": "Single points on those structures in def2-TZVPD, with no counterpoise correction. ωB97M-V is the main method, and each molecule has the spin that is lowest in it. Open shells are unrestricted, and so is a singlet saddle, pair's complex or molecule with a partly filled d shell, where ωB97X-D3(BJ) finds that lower. Those states were tested for stability only in that functional, from which the others start. The d⁰ molecules of Cr, Ru and Os were tested too, unless a doubt says otherwise, but are taken as open shells only where all four functionals prefer that by 8 kJ/mol or more, since exact exchange favours it. Other singlet molecules are restricted and untested. r²SCAN has no exact exchange, and usually puts barriers too low. Spin–orbit coupling is left out, but for the levels of free O, OH and halogen atoms, which are from separate first-order PBE0 runs in our DFT code.", "CCSD(T)": "On restricted Hartree–Fock orbitals with a frozen core, in def2-TZVPP, plus MP2's change on going to def2-QZVPP. It isn't extrapolated to a complete basis. Transition metals' outer s and p shells, and the d shells of Ga to Br and In to I, are correlated in these valence bases with no counterpoise correction, which overbinds their saddles and complexes (by up to 26 kJ/mol, or 39%, in a few tests in MP2).", "thermal_terms": "Ideal gases at 1 bar, of rigid rotors with unscaled harmonic vibrations, each in one conformer. The entropy of modes under about 100 cm⁻¹ is damped by Grimme's formula. All the methods share these terms.", "rates": "Transition-state theory from the free reactants over each saddle, with Eckart's tunnelling. That is in series with their meeting, as hard spheres 5 Å across, and with the products' parting, by detailed balance with such a meeting (or for a single product, with its falling apart at kT/h). They're forward rates, in the limit of high pressure, with any complex in a steady state. An error of 10 kJ/mol changes one eightfold at 300 °C. The shared entropies' error can be tenfold too, and isn't in the spread."}, "known_errors": ["Against measurements on small molecules, ωB97M-V missed three of our five marks. Its reaction enthalpies are off by 7 kJ/mol on average (8%) in 27 cases with no transition metal, which passed, and by 20 (24%) in 14 with one, which missed. Its 16 rates of abstraction are off threefold on average, which passed. Its 12 other rates are off twentyfold, and their changes between like cases by 106%, which missed. The worst are its only two of transition metals: Ti(NMe2)4 with NH3 is ten million times too slow, for no known reason, and Fe(CO)4 with H2, which changes spin, 20,000 times too fast. Its 20 activation energies are off by 7 kJ/mol (42%), which missed. In that order CCSD(T), which lacks that Ti case, is off by 6%, 16%, elevenfold, eightfold and 21%. Four more cases have no calculated rate. Nearly all the rates are of silanes and germanes, and none is of Mo, W, Ru, Rh or Ir, nor of an exchange between centres, a silylation, an addition to an oxo or a transfer of O.", "In 47 random cases with a rate, most of them small, a separate search from other random starts gave one over ten times higher in 1 (2%), by 300,000 times, and over ten times lower in 2.", "DFT refines only the potential's lowest saddle for a stage, unless that fails. "], "molecules": {"RhCl3": {"spin": "singlet", "other_spins_over_it_kJ_mol": {"triplet": {"ωB97M-V": 8.6, "PW6B95-D3(BJ)": -3.1, "PBE0-D3(BJ)": -10.5, "r²SCAN-D4": -22.6}, "quintet": {"ωB97M-V": 30.4, "PW6B95-D3(BJ)": 22.2, "PBE0-D3(BJ)": 11.1, "r²SCAN-D4": -10.9}}, "charges_e": ["Rh +0.47"], "dipole_D": 2.44, "symmetry_number": 3}, "SiH4": {"spin": "singlet", "reacting_bonds": ["Si–H 1.48 Å, order 0.96"], "charges_e": ["Si +0.29"], "dipole_D": 0.0, "symmetry_number": 12}, "RhH(SiH3)Cl3": {"spin": "singlet", "other_spins_over_it_kJ_mol": {"triplet": {"ωB97M-V": 29.5, "PW6B95-D3(BJ)": 16.0, "PBE0-D3(BJ)": 9.7, "r²SCAN-D4": -2.6}}, "reacting_bonds": ["Rh–Si 2.21 Å, order 0.86", "Rh–H 1.54 Å, order 0.64"], "charges_e": ["Rh +0.39"], "dipole_D": 6.36, "symmetry_number": 1}}, "the_parted_bond_in_the_product": "Si–H 1.88 Å, order 0.29", "reaction_enthalpy_at_298_K_kJ_mol": {"ωB97M-V": -74.8, "PW6B95-D3(BJ)": -70.3, "PBE0-D3(BJ)": -82.6, "r²SCAN-D4": -89.4, "CCSD(T)": -87.7, "range": "19.1 kJ/mol, 24% of their mean size", "signs": "agree"}, "of_which_zero_point_kJ_mol": 7.2, "reaction_entropy_at_298_K_J_mol_K": -141.8, "ωB97M-V_reaction_free_energy_at_1_bar_kJ_mol": {"100 °C": -21.8, "200 °C": -7.8, "300 °C": 6.0, "400 °C": 19.5}, "paths": [{"whole_spin": "singlet", "tries": 192, "path": "The lowest found. A lower one may exist.", "stages": [{"saddle_between": "the reactants' complex and an intermediate with both the old and the new bonds, by descents in DFT", "imaginary_mode_cm-1": "68i", "enthalpy_over_the_free_reactants_at_298_K_kJ_mol": {"ωB97M-V": -50.3, "PW6B95-D3(BJ)": -49.4, "PBE0-D3(BJ)": -54.4, "r²SCAN-D4": -54.0, "CCSD(T)": -54.6, "range": "5.2 kJ/mol, 10% of their mean size", "signs": "agree"}, "of_which_zero_point_kJ_mol": 9.4, "entropy_at_298_K_J_mol_K": -144.5, "parting": ["Si–H 1.55 Å, order 0.59"], "forming": ["Rh–Si 2.83 Å, order 0.27", "Rh–H 1.74 Å, order 0.34"], "charge_on_the_first_reactants_atoms_e": -0.1, "structure_Å": "Rh 0.00 0.00 0.00; Cl 2.01 0.82 -0.28; Cl 0.28 -0.68 2.08; Cl -1.14 1.80 0.54; Si -1.21 0.92 -2.38; H -0.03 0.16 -1.73; H -1.03 0.34 -3.74; H -0.92 2.36 -2.37; H -2.51 0.50 -1.83"}, {"saddle_between": "an intermediate with both the old and the new bonds and the product, by descents in DFT", "imaginary_mode_cm-1": "95i", "enthalpy_over_the_free_reactants_at_298_K_kJ_mol": {"ωB97M-V": -45.2, "PW6B95-D3(BJ)": -49.7, "PBE0-D3(BJ)": -59.5, "r²SCAN-D4": -69.9, "CCSD(T)": -63.8, "range": "24.7 kJ/mol, 43% of their mean size", "signs": "agree"}, "of_which_zero_point_kJ_mol": 7.7, "entropy_at_298_K_J_mol_K": -157.1, "parting": ["Si–H 1.72 Å, order 0.44"], "forming": ["Rh–Si 2.25 Å, order 0.76", "Rh–H 1.63 Å, order 0.47"], "other_bonds_between_the_two": ["Rh–H 1.89 Å, order 0.24"], "charge_on_the_first_reactants_atoms_e": -0.29, "structure_Å": "Rh 0.00 0.00 0.00; Cl -0.02 1.65 1.51; Cl -0.60 -1.44 1.60; Cl 1.57 -1.37 -0.89; Si -0.57 0.23 -2.16; H -1.88 0.82 -2.47; H 0.09 -0.40 -3.31; H -0.93 -0.93 -0.96; H 0.36 1.23 -1.38"}], "lowest_complexes_found": [{"what": "an intermediate with both the old and the new bonds", "enthalpy_over_the_free_reactants_at_298_K_kJ_mol": {"ωB97M-V": -62.2, "PW6B95-D3(BJ)": -65.8, "PBE0-D3(BJ)": -73.5, "r²SCAN-D4": -79.5, "range": "17.3 kJ/mol, 25% of their mean size", "signs": "agree"}, "entropy_at_298_K_J_mol_K": -149.8, "parting": ["Si–H 1.58 Å, order 0.65"], "forming": ["Rh–Si 2.32 Å, order 0.62", "Rh–H 1.83 Å, order 0.28"], "other_bonds_between_the_two": ["Rh–H 1.83 Å, order 0.28"], "charge_on_the_first_reactants_atoms_e": -0.22}, {"what": "the reactants' complex", "enthalpy_over_the_free_reactants_at_298_K_kJ_mol": {"ωB97M-V": -52.4, "PW6B95-D3(BJ)": -52.2, "PBE0-D3(BJ)": -56.9, "r²SCAN-D4": -58.4, "range": "6.2 kJ/mol, 11% of their mean size", "signs": "agree"}, "entropy_at_298_K_J_mol_K": -136.1, "parting": ["Si–H 1.57 Å, order 0.54"], "forming": ["Rh–Si 2.78 Å, order 0.28", "Rh–H 1.70 Å, order 0.40"], "charge_on_the_first_reactants_atoms_e": -0.07}]}], "rates": {"°C": [100, 200, 300, 400], "log10_rate_constant_cm3_per_molecule_and_s": {"ωB97M-V": [-9.4, -9.7, -10.1, -10.5], "PW6B95-D3(BJ)": [-9.4, -9.5, -9.8, -10.3], "PBE0-D3(BJ)": [-9.4, -9.3, -9.5, -9.7], "r²SCAN-D4": [-9.4, -9.3, -9.4, -9.6], "CCSD(T)": [-9.4, -9.3, -9.4, -9.6], "range": [0.0, 0.4, 0.7, 0.9]}, "ωB97M-V_log10_chance_per_collision": [0.0, -0.3, -0.8, -1.3], "ωB97M-V_limited_at_300_°C_by": "a saddle", "ωB97M-V_tunnelling_factor_at_the_highest_saddle": [1.0, 1.0, 1.0, 1.0]}, "doubts": ["A single product has to lose its energy in collisions, so at a reactor's low pressure the rate can be far lower, or the product may fall apart in another way.", "Some of these results are doubtful; see the notes after them."], "notes_on_the_results": {"doubts": ["RhCl3 is lower as a triplet in PW6B95-D3(BJ) (3 kJ/mol) and PBE0-D3(BJ) (10 kJ/mol) and r²SCAN-D4 (23 kJ/mol), but every method's values are for the singlet.", "RhCl3 is lower as a quintet in r²SCAN-D4 (11 kJ/mol), but every method's values are for the singlet.", "RhH(SiH3)Cl3 is lower as a triplet in r²SCAN-D4 (3 kJ/mol), but every method's values are for the singlet.", "In ωB97X-D3(BJ) RhH(SiH3)Cl3 has a singlet form at least 136 kJ/mol lower, in which a new Cl–Si bond has formed, so it may not last.", "Its highest saddle lies below the free reactants in electronic energy, where transition-state theory overstates the rate. No barrier was sought on the way into the complex before it.", "In the product the parted bond is only 0.40 Å longer than it was, so some of it remains, as a bridge or as in a σ complex."]}, "run_times": ["search over shapes, conformers and spins, with the learned potential OrbMol-v2, 3 runs (4 to 9 atoms): 13 to 75 s each on 4 vCPUs (AMD EPYC, Intel Xeon).", "ωB97X-D3(BJ) relaxations and vibrations, and single points in four functionals, in PySCF (4 atoms): 2,170 s on 16 vCPUs (AMD EPYC).", "ωB97X-D3(BJ) relaxations and vibrations, and single points in four functionals, in PySCF (5 atoms): 24 s on 4 vCPUs (AMD EPYC).", "ωB97X-D3(BJ) relaxations and vibrations, and single points in four functionals, in PySCF (9 atoms): 2,559 s on 8 vCPUs (AMD EPYC).", "search for a reaction's path, with the learned potential OrbMol-v2, 2 runs (9 atoms): 140 to 395 s each on 16 vCPUs (AMD EPYC).", "ωB97X-D3(BJ) saddle search and vibrations, and single points in four functionals, in PySCF, 2 runs (9 atoms): 840 to 917 s each on 8 vCPUs (Intel Xeon).", "ωB97X-D3(BJ) relaxation of a complex, its vibrations, and single points in four functionals, in PySCF, 2 runs (9 atoms): 431 to 553 s each on 8 vCPUs (AMD EPYC, Intel Xeon).", "CCSD(T) in a triple-zeta basis, and MP2 in that and a quadruple-zeta one, in PySCF, 3 runs (9 atoms): 936 to 1,137 s each on 16 vCPUs (AMD EPYC).", "CCSD(T) in a triple-zeta basis, and MP2 in that and a quadruple-zeta one, in PySCF (4 atoms): 411 s on 8 vCPUs (AMD EPYC).", "CCSD(T) in a triple-zeta basis, and MP2 in that and a quadruple-zeta one, in PySCF (5 atoms): 38 s on 4 vCPUs (AMD EPYC)."]}